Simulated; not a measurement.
{"formula": "La2MnIr3", "space_group": "R-3m", "property": "Bader charges", "method": {"name": "r²SCAN, with Bader's analysis of the density", "program": "our DFT code", "known_error": "In our tests on over 100 crystals, our DFT code's and VASP's mean charges of an element differed by 0.01 e in the median, and by about 0.3 e at most, in perchlorates, where our DFT code's match a calculation with all the electrons."}, "notes": ["A Bader charge is not an oxidation state: in a salt it's usually smaller, and in an alloy it also counts how the atoms share the space.", "Our own script averages the atoms' charges, and gives any maximum of the density on a bond between two like atoms of a non-metal or metalloid to those atoms.", "Electrons between the atoms, as in an electride, count as an atom's unless the density has a maximum there.", "The values leave out spin–orbit coupling.", "The remaining notes are on the crystal's structure and ground state.", "r²SCAN can give a metal moments that are too large, or that the real one lacks, and can choose the wrong order."], "caution": "The crystal's structure or ground state is in some doubt; see the notes after the results.", "structure": {"cell": {"a": 5.659, "c": 12.402}, "sites": [["La", "6c", 0, 0, 0.3731], ["Mn", "3a", 0, 0, 0], ["Ir", "9d", 0.5, 0, 0.5]], "relaxed_in": "r²SCAN", "starting_structure": "a guess, made by putting other elements into another crystal's structure, and relaxing or resizing it with learned potentials"}, "values": {"mean_charges_e": {"La": 1.38, "Mn": 0.63, "Ir": -1.13}, "mean_basin_volumes_Å3": {"La": 19.2, "Mn": 12.0, "Ir": 21.4}}, "ground_state": {"method": "r²SCAN", "program": "our DFT code", "energy_above_hull_meV_per_atom": 0, "magnetic_order": "antiferromagnetic"}, "notes_on_the_results": {"notes": ["The remaining notes are on the crystal's structure and ground state.", "In its magnetic order, a distortion strains the crystal by up to 0.3%, which is averaged out in the structure that is given."]}, "run_times": {"this_property": ["Our DFT code, r²SCAN single point with Bader charges (12 atoms, 392 k-points, spin-polarised): 68 s on 16 vCPUs (AMD EPYC)."]}}